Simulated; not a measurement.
{"property": "segregation of a dopant, solute or vacancy to a planar fault", "host": "CdTe", "host_structure": "zinc-blende", "fault": "intrinsic stacking fault on (1 1 1)", "guest": "interstitial He, neutral", "series": ["Interstitials at the intrinsic stacking fault on (1 1 1) in zinc-blende CdTe"], "definition": "A segregation energy is that of the cell with the guest at a site, less that with it at the reference, 9.0 Å from the fault's middle. A negative one means that the fault binds the guest. The record is for this charge alone, which needn't be the stable one.", "method": "r²SCAN, with plane waves and PAW, in a fixed periodic cell of 120 sites, in which the faults lie 19 Å apart and the guest 16.1 Å from its images. The learned potential PET-MAD, which knows no charge, relaxed 20 starts, in the empty spheres and bonds near the fault and far from it. r²SCAN relaxed every atom from 7 starts, among them the potential's lowest forms, shaken and without symmetry. The plane waves faded out smoothly about a cutoff of 390 eV, with Gaussian smearing of 0.01 eV, and energies are taken to zero width. The k-mesh was 2×2×1, shifted off Γ. The DFT code's search for lower electronic states ran on each final structure, and included magnetic ones. HSE06 and PBEsol repeated the main sites as single points on r²SCAN's structures, at 300 and 300 eV. The structures were scaled by 0.990 for PBEsol, which brings the pure host to that functional's own volume. There is no spin–orbit coupling, and no vibration or temperature. Neighbours are listed out to 3.46 Å, or to 1.22 times the nearest one's distance if that is more.", "known_errors": "No segregation energy has been checked against a measurement. Wider or longer cells moved ten guests' energies by 0.003 eV (3%) on average, and at most by 0.019. A search with about three times the starts, and harder shakes, changed one of 32 cases drawn at random by over 0.01 eV: an interstitial H, by 0.08. None of those guests had a lone pair.", "segregation_energy_on_the_lowest_site_found_in_the_fault's_own_layers_eV": {"r2SCAN": -0.075, "HSE06": -0.079, "PBEsol": -0.082}, "agreement": "The methods agree on the sign. They span 0.007, or 9% of their mean size.", "sites": [{"height_ang": 1.7, "segregation_energy_eV": {"r2SCAN": -0.075}, "r2SCAN": {"neighbours_ang": "3 Cd at 2.987, 3 Te at 3.164, 3 Te at 3.436", "bader_charge_e": -0.05, "gap_on_a_mesh_that_misses_the_band_edges_eV": 2.14}}, {"height_ang": -2.11, "segregation_energy_eV": {"r2SCAN": -0.075, "HSE06": -0.079, "PBEsol": -0.082}, "r2SCAN": {"neighbours_ang": "3 Cd at 2.984, 3 Te at 3.167, 3 Te at 3.433", "bader_charge_e": -0.05, "gap_on_a_mesh_that_misses_the_band_edges_eV": 2.14}}, {"height_ang": 9.0, "role": "the reference", "stands_at_eV": 0.0, "r2SCAN": {"neighbours_ang": "4 Cd at 2.888, 6 Te at 3.280", "bader_charge_e": -0.05, "gap_on_a_mesh_that_misses_the_band_edges_eV": 2.15}}, {"height_ang": -9.0, "segregation_energy_eV": {"r2SCAN": 0.147}, "r2SCAN": {"neighbours_ang": "4 Te at 2.904, 6 Cd at 3.266", "bader_charge_e": -0.06, "gap_on_a_mesh_that_misses_the_band_edges_eV": 2.14}}], "relaxation_volume_at_the_reference_from_the_cell's_pressure_r2SCAN_ang3": 3.8, "clean_fault_r2SCAN": {"energy_mJ_per_m2": 9.3, "expansion_along_the_normal_ang": 0.017, "volume_for_each_site_ang3": 35.28}, "perfect_crystal_r2SCAN": {"space_group": "F-43m (216)", "unstrained_cell_to_which_the_indices_refer": {"a_ang": 6.558, "b_ang": 6.558, "c_ang": 6.558, "alpha": 90.0, "beta": 90.0, "gamma": 90.0}, "bulk_modulus_at_fixed_shape_and_sites_GPa": 40, "unstrained_gap_eV": 1.17}, "structures_r2SCAN": {"about": "The atoms are those nearest the guest, in Å from it, with z along the fault's normal.", "cell_ang": [[13.911, -8.031, 0.0], [0.0, 16.063, 0.0], [0.0, 0.0, 18.946]], "at_a_height_of_-2.11_ang": ["He 0.000 0.000 0.000", "Cd 0.000 -2.721 -1.224", "Cd -2.357 1.361 -1.225", "Cd 2.357 1.361 -1.225", "Te 2.349 1.357 1.633", "Te 0.000 -2.713 1.633", "Te -2.350 1.357 1.633", "Te 2.313 -1.335 -2.157", "Te 0.000 2.671 -2.157", "Te -2.314 -1.335 -2.157", "Cd -2.307 -1.332 2.563", "Cd 2.307 -1.332 2.563", "Cd 0.000 2.666 2.563"], "at_the_reference": ["He 0.000 0.000 0.000", "Cd -0.001 0.000 2.887", "Cd -2.358 1.362 -0.964", "Cd 0.000 -2.723 -0.963", "Cd 2.358 1.362 -0.962", "Te 2.319 -1.338 -1.894", "Te -2.319 -1.339 -1.894", "Te -2.320 1.339 1.893", "Te 0.000 2.678 -1.894", "Te 0.000 -2.678 1.893", "Te 2.320 1.339 1.894"]}, "run_times": ["r²SCAN relaxation of the perfect crystal, in the DFT code (2 atoms): 9 s on 8 vCPUs (AMD EPYC).", "r²SCAN relaxation of a fault, with single points of it and of the perfect crystal, in the DFT code (10 atoms): 30 s on 16 vCPUs (AMD EPYC).", "a search of a guest's sites and forms on the learned potential PET-MAD (120 atoms): 123 s on 16 vCPUs (AMD EPYC).", "r²SCAN runs of the wide cell without a guest, in the DFT code, 2 runs (120 atoms): 24 to 125 s each on 16 vCPUs (AMD EPYC).", "r²SCAN relaxation and single point of a guest at one site, in the DFT code, 7 runs (121 atoms): 297 to 623 s each on 16 vCPUs (AMD EPYC, Intel Xeon).", "HSE06 single points on r²SCAN's structures, in the DFT code (121 atoms): 44 s on one H100.", "PBEsol search for the perfect crystal's volume, in the DFT code (2 atoms): 4 s on 8 vCPUs (AMD EPYC).", "PBEsol single points on r²SCAN's structures, in the DFT code, 2 runs (121 atoms): 93 to 130 s each on 16 vCPUs (AMD EPYC)."]}